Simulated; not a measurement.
{"property": "migration barrier, by several methods", "host": "GaP", "host_structure": "zinc-blende", "defect": "interstitial Ta", "charge": 0, "unpaired_electrons": 1, "definition": "The highest point of the lowest path that was found on which the guest can travel without end in at least one direction, counted from the defect's lowest form (a form is a relaxed local minimum), at a fixed charge and spin. As for diffusion in equilibrium, the path needn't pass through that form, though a guest that starts there has to get out of it first. The guest may take a host atom's site while that atom stays beside it (within 3.3 Å for the lowest form, unless the path has a lower one, and about 4.7 Å on the way, or 0.3 Å more in the larger cell). It leaves out the energy to form the defect, and any trapping at others. That path is r²SCAN's, for travel in all three dimensions. A rough first look in r²SCAN tried the charges +4, +3, +2, +1 and 0. This one was taken as the lowest of those over part of the gap. It needn't be the stable one at a given Fermi level.", "in_every_method": "The structures are r²SCAN's, in fixed supercells on the host's r²SCAN lattice, and the other methods' values are at those. A method shares the doubts of those that it builds on. There is no zero-point, thermal or spin–orbit term, and the two functionals have no added dispersion term. The number of unpaired electrons is held.", "check_against_measurements": "The measured barriers were of guests and vacancies, mostly in silicon, all under 2.1 eV, and none of a halogen. RPA+ and CCSD(T) came no nearer than r²SCAN. The search can miss a lower form or path, which no later method would mend, and a measured barrier can include trapping or be along a harder direction.", "methods": [{"method": "r²SCAN", "program": "dft", "how": "Plane-wave PAW DFT, on the host's r²SCAN lattice, with the supercell fixed and all atoms free. Forms were relaxed from many starts and joined by climbing-image elastic bands, in r²SCAN at 420 eV, in 64 sites with 2×2×2 k-points. The search then went on from its low forms and hops in 216 sites with one mean-value k-point. In all it took 166 relaxations and 105 bands in r²SCAN. r²SCAN's barrier is from single points on the deciding structures, at 520 eV with 2×2×2 k-points. Those runs were made earlier, and aren't among the times below.", "known_error": "It missed 20 measured barriers in covalent semiconductors by 0.11 eV on average (at worst 0.75 too low).", "doubts": ["Some of these results are doubtful; see the notes after them."], "barrier_eV": 1.95, "notes_on_the_results": {"doubts": ["The search reached its limit of time before it had tried every likely hop, so a lower path is likelier than usual.", "If the spin changes on the way, to 3 unpaired electrons, the barrier in r²SCAN could be as low as 1.66 eV. The crossing between the spins wasn't calculated.", "If the spin changes on the way, to 3 unpaired electrons, the barrier in HSE06 could be as low as 1.70 eV. The crossing between the spins wasn't calculated. That was in the earlier runs, in which HSE06 also relaxed the structures."]}}, {"method": "HSE06", "program": "dft", "how": "r²SCAN's value, plus the change from r²SCAN to HSE06 in self-consistent single points, in 64 sites at 520 eV with 2×2×2 k-points.", "known_error": "It missed 20 measured barriers in covalent semiconductors by 0.14 eV on average (at worst 0.76 too low).", "doubts": ["Some of these results are doubtful; see the notes after them."], "barrier_eV": 2.08, "notes_on_the_results": {"doubts": ["In earlier runs, with structures that HSE06 relaxed itself, its barrier was 1.95 eV, so r²SCAN's may not suit this or the later methods."]}}, {"method": "RPA+ on r²SCAN's orbitals", "program": "dft", "how": "r²SCAN's value, plus the change from r²SCAN to exact exchange with random-phase correlation and a local short-range correction, evaluated once on r²SCAN's orbitals. That is for the whole cell of 64 sites at 500 eV, without the cores' correlation, at the one k-point (½, ½, 0).", "known_error": "It missed 19 measured barriers in covalent semiconductors by 0.11 eV on average (at worst 0.78 too low). Another k-point moved its change by up to 0.24 eV in a test with a small gap, and by 0.03 or less in four others.", "barrier_eV": 2.27, "each_run_with_its_scf": ["33.7 minutes on 32 vCPUs, with 24 GiB", "17.8 minutes on 32 vCPUs, with 24 GiB"]}, {"method": "RPA+ on HSE06's orbitals", "program": "dft", "how": "HSE06's value, plus the change from HSE06 to exact exchange with random-phase correlation and a local short-range correction, evaluated once on HSE06's orbitals. That is for the whole cell of 64 sites at 500 eV, without the cores' correlation, at the one k-point (½, ½, 0).", "known_error": "It missed 20 measured barriers in covalent semiconductors by 0.11 eV on average (at worst 0.77 too low). Other k-points moved its change by up to 0.05 eV in five hops in Si and Ge.", "barrier_eV": 2.24, "each_run_with_its_scf": ["81.5 minutes on 32 vCPUs, with 34 GiB", "62.4 minutes on 32 vCPUs, with 34 GiB"]}, {"method": "CCSD(T) embedded in RPA+", "program": "dft", "how": "The value in RPA+ on HSE06's orbitals, plus the change when coupled cluster with singles, doubles and perturbative triples replaces it for a region around the defect, in the same cell and at the same k-point. It keeps about 8 to 11 virtual natural orbitals for each occupied one, with an MP2 correction for more. The rest of the crystal stays in RPA+.", "known_error": "It missed 20 measured barriers in covalent semiconductors by 0.11 eV on average (at worst 0.73 too low). A larger region or more virtual orbitals moved it by up to 0.03 eV in five simple closed-shell hops.", "why_null": "It wasn't run, since a region of whole shells, with all the nearest neighbours of the atoms that change, would have over about 33 occupied orbitals, the limit that was set for these machines' memory.", "barrier_eV": null}], "structures": {"about": "r²SCAN's places in the smaller cell, in Å, of the atoms near the change, at the minimum and then at the saddle, where like atoms are paired by nearness. The saddle needn't lie beside the minimum, so the arrows needn't show a single hop, and an atom's periodic image may be nearer to the guest than the place that is shown.", "unit_cell_ang": [[5.451, 0.0, 0.0], [0.0, 5.451, 0.0], [0.0, 0.0, 5.451]], "supercell_ang": [[0.0, 0.0, 10.902], [10.902, 0.0, 0.0], [0.0, 10.902, 0.0]], "atoms": ["Ta 0.00 0.00 0.00 → 0.75 0.74 0.41", "P -0.01 2.79 0.00 → -0.28 2.91 0.16", "P 2.69 -0.05 0.05 → 2.93 -0.28 0.16", "Ga 1.40 1.49 -1.49 → 1.60 1.59 -1.71", "P 0.05 -0.05 2.68 → 0.02 0.02 2.70", "Ga -1.50 1.49 1.40 → -1.67 1.46 1.43", "Ga -1.50 -1.41 -1.49 → -1.22 -1.21 -1.24", "Ga 1.53 -1.54 1.53 → 1.48 -1.67 1.44", "P 0.04 -2.69 0.04 → 0.01 -2.80 0.02", "P -0.01 -0.01 -2.80 → 0.06 0.07 -2.76", "P -2.80 0.00 0.00 → -2.83 0.00 0.01"]}, "run_times": ["r²SCAN single point, in the DFT code, 2 runs (65 atoms): 49 to 129 s each on 16 vCPUs (Intel Xeon).", "HSE06 single point, in the DFT code, 2 runs (65 atoms): 203 to 1,220 s each on 16 vCPUs (AMD EPYC, Intel Xeon).", "RPA+ single point on r²SCAN's orbitals, in the DFT code, 2 runs (65 atoms): 1,067 to 2,025 s each on 32 vCPUs (AMD EPYC, Intel Xeon).", "RPA+ single point on HSE06's orbitals, in the DFT code, 2 runs (65 atoms): 3,743 to 4,895 s each on 32 vCPUs (Intel Xeon)."]}